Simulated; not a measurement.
{"material": "Im-3m Li(110) on P2₁/c ZrO₂(110)", "family": "metals on semiconductors and insulators", "design": {"substrate": "ZrO2", "film": "Li", "fit": 1}, "method": "One abrupt interface between two stoichiometric slabs in vacuum, at 0 K, with the film strained to the substrate. Indices are on the axes of each space group's standard setting. Each crystal was relaxed beforehand in r²SCAN+rVV10 in VASP. The learned potential PET-MAD ranked its faces and endings, and with D3 chose the arrangement, and but for magnetic metals and some other magnets set the film's thinning and inner displacements and each slab's far face, which DFT holds as they are. r²SCAN+rVV10 in our DFT code (PAW, 480 eV, dipole correction) relaxed up to 6 Å on each side of the interface, and the same atoms of each slab alone, for up to three pairs of endings. The values are those of the pair with the highest work of separation less the cost of its two cuts, which is the potential's less what the bare slabs gain in DFT. Band edges are those of the unstrained bulk crystals in HSE06, plus any spin–orbit shift from r²SCAN in VASP, lined up by the atoms' potentials in each slab's middle, and followed to the interface along any field there.", "check_against_measurements": {"summary": "The barriers were compared with published measurements on 249 pairs, whatever face was measured and with a pair's two barriers related by its measured gap, and were 0.45 eV off for electrons and 0.53 for holes (root mean square), with the largest misses on wide gaps. Their differences between two substrates under one metal beat predicting none, though for electrons only narrowly without the gaps of over 5 eV, but those between two metals on one substrate didn't: they were 0.44 eV off against 0.38, though 70% of those measured at 0.2 eV or more had the right sign. The works were compared with those of 62 pairs, mostly from liquid drops on ceramics or glass and then raised by 28% (the median by which the solid metals' calculated surface energies exceed their liquids' measured surface tensions), and were 0.76 J/m² too high on average, most of all on nitrides, SiC and diamond, and their differences were worse than predicting none (1.04 against 0.54 J/m²). The dipole is unchecked. Where two metals' barriers were calculated to differ by 0.65 eV or more, the measured difference was typically a third of that, so a ranking of metals is the calculation's, and may not hold in real contacts. The 25 electron barriers that were calculated at 0.6 eV or less, with 1.5 eV or more for holes, were 0.5 eV too low on average. About a fifth of the library was added after this comparison: most of its magnets, ordered alloys and semimetals, every crystal of over 24 atoms, and those with Pr, Nd or a noble gas. Eleven electron barriers with those metals, seven of them Cr's, were then 0.77 eV off, or 0.43 without Cr on BN, which was 2.2 eV too low. Three more were stopped unfinished.", "properties": {"electron barrier": {"bar": "missed, with an error in a change of substrate of 0.63 eV, against a bar of 0.40 and 1.31 for predicting no change", "least_change_taken_as_resolved": "0.65 eV"}, "hole barrier": {"bar": "missed, with an error in a change of substrate of 0.80 eV, against a bar of 0.40 and 1.71 for predicting no change", "least_change_taken_as_resolved": "0.8 eV"}}, "failed": {"a barrier's change between two metals on one substrate": "an error of 0.44 eV, against a bar of 0.40 and 0.38 for predicting no change", "work of separation": "an error in a change of 1.04 J/m², against a bar of 0.45 and 0.54 for predicting no change"}}, "known_limit": "Against measurements of liquid metals on crystals with a gap, this method's works of separation did worse than predicting no change. They are those of ideal, clean faces, and can be many times the measured ones, above all on diamond, SiC and nitrides.", "warnings": ["Nothing tests how far the two crystals would react in time, or whether this interface could be grown. Other faces, endings or oxygen contents can give very different values."], "caution": "Some of these results are doubtful; see the notes after them.", "substrate": {"formula": "ZrO2", "space_group": "P2_1/c", "lattice_lengths_A": [5.141, 5.22, 5.318], "face": "(110)", "cells_in_the_ending": 1, "outer_planes_before_relaxing": "ZrO₃, Zr at 0.5 Å, O at 0.8 Å, O at 1.5 Å", "on_the_relaxed_bare_face": "each element's outermost atom lies at a depth of 0.0 Å for O and 0.4 Å for Zr", "hse06_gap_eV": 5.2, "r2scan_rvv10_gap_without_spin_orbit_coupling_eV": 4.13, "spin_orbit_coupling_included": true, "bare_ionisation_energy_eV": 6.92, "bare_electron_affinity_eV": 1.72}, "film": {"formula": "Li", "space_group": "Im-3m", "lattice_lengths_A": [3.474, 3.474, 3.474], "face": "(110)", "cells_in_the_ending": 1, "outer_planes_before_relaxing": "Li, Li at 2.5 Å", "note": "The lattice lengths are the unstrained crystal's, and the bare levels the strained film's.", "bare_work_function_eV": 3.32}, "fit": "14 cells of Li(110) on 3 of ZrO₂(110), with [3-31] along [1-10], in 116.1 Å² and 250 atoms; the film is strained by +1.4% and −4.1% in the plane and +0.0% along its normal", "values": {"electron_barrier_eV": 0.39, "hole_barrier_eV": 4.81, "work_of_separation_J_per_m2": 1.34, "shortest_distance_across_A": 1.83, "interface_dipole_eV": 1.21}, "standard_errors": {"electron_barrier_eV": 0.2, "hole_barrier_eV": 0.2, "interface_dipole_eV": 0.2}, "definitions": {"electron_barrier_eV": "The substrate's conduction edge less the Fermi level.", "hole_barrier_eV": "The Fermi level less the substrate's valence edge.", "work_of_separation_J_per_m2": "The energy to part the interface into two relaxed slabs, with the film still strained.", "shortest_distance_across_A": "The shortest distance between an atom of the substrate and one of the film.", "interface_dipole_eV": "How far joining raises the film's levels against the substrate's, from where a common vacuum level puts them.", "standard_errors": "Rough allowances for tied endings, a field in a slab, charge in r²SCAN's bands or a semimetal's gap on the k-mesh. They aren't statistical, and leave out the method's own error."}, "search": ["the learned potential PET-MAD, with D3's dispersion, relaxed 32 placings, and has a work of separation of 1.65 J/m² for this one", "ZrO₂ ends, before relaxing and in one cell of its face, in ZrO₃, Zr at 0.5 Å, O at 0.8 Å, O at 1.5 Å"], "other_endings": [], "bonding": "shortest distance across 1.83 Å (Li–O, the film's atom first); contacts within 1.17 times their covalent radii and 0.7 Å of both atoms' shortest: Li–O 18.1 per nm² at 1.83–2.21 Å, Li–Zr 1.7 per nm² at 3.42–3.50 Å", "structure": {"cell_A": [[-0.831, 7.28, 0.0], [-15.955, 0.0, 0.0], [0.0, 0.0, 40.96]], "symbols": "O O O Zr Zr O O Zr Zr O O O O O O Zr Zr O O Zr Zr O O O O O O Zr Zr O O Zr Zr O O O O O O Zr Zr O O Zr Zr O O O O O O Zr Zr O O Zr Zr O O O O O O Zr Zr O O Zr Zr O O O O O O Zr Zr O O Zr Zr O O O O O O Zr Zr O O Zr Zr O O O O O O Zr Zr O O Zr Zr O O O O O O Zr Zr O O Zr Zr O O O O O O Zr Zr O O Zr Zr O O O O O O Zr Zr O O Zr Zr O O O O O O Zr Zr O O Zr Zr O O O O O O Zr Zr O O Zr Zr O O O O O O Zr Zr O O Zr Zr O O O Li Li Li Li Li Li Li Li Li Li Li Li Li Li Li Li Li Li Li Li Li Li Li Li Li Li Li Li Li Li Li Li Li Li Li Li Li Li Li Li Li Li Li Li Li Li Li Li Li Li Li Li Li Li Li Li Li Li Li Li Li Li Li Li Li Li Li Li Li Li", "substrate_atoms": 180, "positions_from_the_learned_potential_A": [[-7.86, 4.17, 6.62], [-10.38, 4.27, 6.67], [-7.55, 7.17, 6.75], [-9.2, 2.59, 6.99], [-9.1, 5.93, 7.12], [-9.33, 0.49, 6.96], [-5.56, 2.27, 8.11], [-6.53, 4.09, 8.25], [-5.7, 0.22, 8.4], [-8.2, 2.71, 8.64], [-10.58, 5.82, 8.71], [-7.94, 5.72, 8.83], [-6.9, 0.65, 10.17], [-9.55, 0.74, 10.26], [-6.54, 3.64, 10.34], [-9.19, 6.25, 10.49], [-8.27, 2.4, 10.69], [-9.2, 4.22, 10.93], [-10.94, 5.97, 11.66], [-5.68, 0.51, 11.97], [-10.94, 3.96, 12.16], [-8.28, 6.59, 12.27], [-9.71, 2.19, 12.37], [-7.05, 2.24, 12.43], [-6.91, 4.42, 13.82], [-9.57, 4.47, 13.87], [-5.68, 0.07, 13.98], [-8.34, 2.69, 14.09], [-8.28, 6.15, 14.28], [-8.34, 0.69, 14.59], [-10.11, 2.43, 15.3], [-11.0, 4.26, 15.6], [-10.11, 0.43, 15.8], [-7.45, 3.06, 15.9], [-9.71, 5.93, 16.01], [-7.05, 5.98, 16.07], [-6.08, 0.88, 17.46], [-8.74, 0.94, 17.51], [-10.99, 3.81, 17.62], [-8.34, 6.44, 17.73], [-7.45, 2.61, 17.92], [-8.34, 4.44, 18.23], [-10.08, 6.19, 18.99], [-10.16, 0.73, 19.21], [-10.1, 4.16, 19.39], [-7.43, 6.79, 19.56], [-8.88, 2.39, 19.7], [-6.22, 2.43, 19.73], [-6.08, 4.64, 21.02], [-8.72, 4.62, 21.2], [-10.19, 0.35, 21.27], [-7.47, 2.89, 21.4], [-7.41, 6.34, 21.55], [-7.5, 0.87, 21.92], [-9.2, 2.62, 22.91], [-10.17, 4.47, 22.83], [-9.22, 0.48, 23.04], [-6.56, 3.38, 23.18], [-8.81, 6.06, 23.44], [-6.12, 6.14, 23.32], [-2.54, 4.17, 6.62], [-5.06, 4.27, 6.67], [-2.24, 7.17, 6.75], [-3.88, 2.59, 6.99], [-3.78, 5.93, 7.12], [-4.01, 0.49, 6.96], [-16.2, 2.27, 8.11], [-1.21, 4.09, 8.25], [-0.38, 0.22, 8.4], [-2.88, 2.71, 8.64], [-5.26, 5.82, 8.71], [-2.62, 5.72, 8.83], [-1.58, 0.65, 10.17], [-4.23, 0.74, 10.26], [-1.22, 3.64, 10.34], [-3.87, 6.25, 10.49], [-2.95, 2.4, 10.69], [-3.88, 4.22, 10.93], [-5.62, 5.97, 11.66], [-0.36, 0.51, 11.97], [-5.62, 3.96, 12.16], [-2.96, 6.59, 12.27], [-4.39, 2.19, 12.37], [-1.73, 2.24, 12.43], [-1.59, 4.42, 13.82], [-4.25, 4.47, 13.87], [-0.36, 0.07, 13.98], [-3.02, 2.69, 14.09], [-2.96, 6.15, 14.28], [-3.02, 0.69, 14.59], [-4.79, 2.43, 15.3], [-5.68, 4.26, 15.6], [-4.79, 0.43, 15.8], [-2.13, 3.06, 15.9], [-4.39, 5.93, 16.01], [-1.73, 5.98, 16.07], [-0.76, 0.88, 17.46], [-3.42, 0.94, 17.51], [-5.68, 3.81, 17.62], [-3.02, 6.44, 17.73], [-2.13, 2.61, 17.92], [-3.02, 4.44, 18.23], [-4.77, 6.18, 18.97], [-4.84, 0.73, 19.2], [-4.78, 4.16, 19.38], [-2.13, 6.82, 19.57], [-3.55, 2.38, 19.7], [-0.9, 2.44, 19.74], [-0.77, 4.66, 21.03], [-3.38, 4.66, 21.15], [-4.87, 0.33, 21.25], [-2.14, 2.93, 21.39], [-2.07, 6.38, 21.56], [-2.12, 0.91, 21.96], [-3.85, 2.62, 22.77], [-4.82, 4.46, 22.73], [-3.91, 0.52, 22.99], [-1.3, 3.46, 23.27], [-3.49, 6.07, 23.4], [-0.78, 6.25, 23.4], [-13.17, 4.17, 6.62], [-15.69, 4.27, 6.67], [-12.87, 7.17, 6.75], [-14.52, 2.59, 6.99], [-14.42, 5.93, 7.12], [-14.65, 0.49, 6.96], [-10.88, 2.27, 8.11], [-11.85, 4.09, 8.25], [-11.02, 0.22, 8.4], [-13.52, 2.71, 8.64], [-15.9, 5.82, 8.71], [-13.26, 5.72, 8.83], [-12.22, 0.65, 10.17], [-14.87, 0.74, 10.26], [-11.86, 3.64, 10.34], [-14.51, 6.25, 10.49], [-13.58, 2.4, 10.69], [-14.52, 4.22, 10.93], [-16.26, 5.97, 11.66], [-11.0, 0.51, 11.97], [-16.26, 3.96, 12.16], [-13.6, 6.59, 12.27], [-15.03, 2.19, 12.37], [-12.37, 2.24, 12.43], [-12.23, 4.42, 13.82], [-14.89, 4.47, 13.87], [-10.99, 0.07, 13.98], [-13.65, 2.69, 14.09], [-13.6, 6.15, 14.28], [-13.65, 0.69, 14.59], [-15.43, 2.43, 15.3], [-16.31, 4.26, 15.6], [-15.43, 0.43, 15.8], [-12.77, 3.06, 15.9], [-15.03, 5.93, 16.01], [-12.37, 5.98, 16.07], [-11.4, 0.88, 17.46], [-14.06, 0.94, 17.51], [-16.31, 3.81, 17.62], [-13.65, 6.44, 17.73], [-12.77, 2.61, 17.92], [-13.65, 4.44, 18.23], [-15.42, 6.18, 18.95], [-15.48, 0.73, 19.2], [-15.42, 4.16, 19.37], [-12.76, 6.81, 19.56], [-14.19, 2.39, 19.68], [-11.54, 2.45, 19.73], [-11.38, 4.65, 21.05], [-14.02, 4.68, 21.12], [-15.46, 0.28, 21.25], [-12.79, 2.95, 21.36], [-12.7, 6.37, 21.56], [-12.78, 0.93, 21.94], [-14.63, 2.67, 22.73], [-15.47, 4.55, 22.7], [-14.51, 0.62, 22.99], [-11.96, 3.42, 23.17], [-14.13, 6.07, 23.38], [-11.46, 6.16, 23.31], [-4.34, 5.08, 34.34], [-6.07, 5.32, 31.98], [-4.33, 5.07, 29.57], [-6.48, 5.97, 27.18], [-4.41, 5.83, 25.14], [-4.94, 0.4, 34.34], [-6.68, 0.65, 31.98], [-4.94, 0.39, 29.57], [-7.14, 1.11, 27.07], [-4.17, 1.18, 26.33], [-6.38, 3.0, 34.34], [-8.11, 3.24, 31.98], [-6.37, 2.99, 29.57], [-8.24, 3.76, 27.21], [-6.02, 2.56, 24.72], [-7.81, 5.6, 34.34], [-9.55, 5.84, 31.98], [-7.81, 5.59, 29.57], [-9.67, 5.9, 25.72], [-7.3, 4.79, 24.2], [-8.42, 0.92, 34.34], [-10.16, 1.17, 31.98], [-8.41, 0.91, 29.57], [-10.19, 1.07, 26.78], [-7.36, 7.06, 24.52], [-9.86, 3.52, 34.34], [-11.59, 3.76, 31.98], [-9.85, 3.51, 29.57], [-11.43, 3.87, 27.06], [-8.92, 2.63, 24.87], [-11.29, 6.12, 34.34], [-13.03, 6.36, 31.98], [-11.29, 6.11, 29.57], [-13.12, 6.35, 27.29], [-12.66, 6.94, 24.55], [-11.9, 1.44, 34.34], [-13.63, 1.69, 31.98], [-11.89, 1.43, 29.57], [-13.84, 1.43, 26.41], [-11.72, 2.36, 24.61], [-13.33, 4.04, 34.34], [-15.07, 4.28, 31.98], [-13.33, 4.03, 29.57], [-14.93, 4.05, 27.04], [-12.85, 4.65, 24.27], [-14.77, 6.64, 34.34], [-16.51, 6.88, 31.98], [-14.77, 6.63, 29.57], [-16.49, 6.72, 27.37], [-15.26, 6.01, 25.1], [-15.38, 1.96, 34.34], [-1.16, 2.21, 31.98], [-15.37, 1.95, 29.57], [-1.23, 1.76, 27.11], [-16.05, 2.72, 24.67], [-0.86, 4.56, 34.34], [-2.59, 4.8, 31.98], [-0.85, 4.55, 29.57], [-2.11, 4.33, 27.06], [-1.9, 4.98, 24.25], [-2.29, 7.16, 34.34], [-3.2, 0.13, 31.98], [-2.29, 7.15, 29.57], [-3.53, 6.6, 27.45], [-2.04, 7.23, 24.63], [-2.9, 2.48, 34.34], [-4.64, 2.73, 31.98], [-2.89, 2.47, 29.57], [-4.89, 3.73, 26.98], [-2.79, 2.79, 24.42]], "relaxed_positions_A": [[-7.86, 4.17, 6.62], [-10.38, 4.27, 6.67], [-7.55, 7.17, 6.75], [-9.2, 2.59, 6.99], [-9.1, 5.93, 7.12], [-9.33, 0.49, 6.96], [-5.56, 2.27, 8.11], [-6.53, 4.09, 8.25], [-5.7, 0.22, 8.4], [-8.2, 2.71, 8.64], [-10.58, 5.82, 8.71], [-7.94, 5.72, 8.83], [-6.9, 0.65, 10.17], [-9.55, 0.74, 10.26], [-6.54, 3.64, 10.34], [-9.19, 6.25, 10.49], [-8.27, 2.4, 10.69], [-9.2, 4.22, 10.93], [-10.94, 5.97, 11.66], [-5.68, 0.51, 11.97], [-10.94, 3.96, 12.16], [-8.28, 6.59, 12.27], [-9.71, 2.19, 12.37], [-7.05, 2.24, 12.43], [-6.91, 4.42, 13.82], [-9.57, 4.47, 13.87], [-5.68, 0.07, 13.98], [-8.34, 2.69, 14.09], [-8.28, 6.15, 14.28], [-8.34, 0.69, 14.59], [-10.11, 2.43, 15.3], [-11.0, 4.26, 15.6], [-10.11, 0.43, 15.8], [-7.45, 3.06, 15.9], [-9.71, 5.93, 16.01], [-7.05, 5.98, 16.07], [-6.08, 0.88, 17.46], [-8.74, 0.94, 17.51], [-10.99, 3.81, 17.62], [-8.34, 6.44, 17.73], [-7.45, 2.61, 17.92], [-8.34, 4.44, 18.23], [-10.11, 6.18, 18.94], [-10.17, 0.73, 19.23], [-10.1, 4.17, 19.42], [-7.46, 6.79, 19.55], [-8.88, 2.38, 19.67], [-6.22, 2.45, 19.71], [-6.09, 4.65, 21.02], [-8.74, 4.62, 21.17], [-10.19, 0.37, 21.25], [-7.49, 2.9, 21.42], [-7.41, 6.33, 21.56], [-7.47, 0.89, 21.91], [-9.19, 2.63, 22.87], [-10.17, 4.48, 22.86], [-9.18, 0.47, 23.03], [-6.57, 3.37, 23.18], [-8.78, 6.05, 23.35], [-6.12, 6.15, 23.32], [-2.54, 4.17, 6.62], [-5.06, 4.27, 6.67], [-2.24, 7.17, 6.75], [-3.88, 2.59, 6.99], [-3.78, 5.93, 7.12], [-4.01, 0.49, 6.96], [-16.2, 2.27, 8.11], [-1.21, 4.09, 8.25], [-0.38, 0.22, 8.4], [-2.88, 2.71, 8.64], [-5.26, 5.82, 8.71], [-2.62, 5.72, 8.83], [-1.58, 0.65, 10.17], [-4.23, 0.74, 10.26], [-1.22, 3.64, 10.34], [-3.87, 6.25, 10.49], [-2.95, 2.4, 10.69], [-3.88, 4.22, 10.93], [-5.62, 5.97, 11.66], [-0.36, 0.51, 11.97], [-5.62, 3.96, 12.16], [-2.96, 6.59, 12.27], [-4.39, 2.19, 12.37], [-1.73, 2.24, 12.43], [-1.59, 4.42, 13.82], [-4.25, 4.47, 13.87], [-0.36, 0.07, 13.98], [-3.02, 2.69, 14.09], [-2.96, 6.15, 14.28], [-3.02, 0.69, 14.59], [-4.79, 2.43, 15.3], [-5.68, 4.26, 15.6], [-4.79, 0.43, 15.8], [-2.13, 3.06, 15.9], [-4.39, 5.93, 16.01], [-1.73, 5.98, 16.07], [-0.76, 0.88, 17.46], [-3.42, 0.94, 17.51], [-5.68, 3.81, 17.62], [-3.02, 6.44, 17.73], [-2.13, 2.61, 17.92], [-3.02, 4.44, 18.23], [-4.79, 6.17, 18.93], [-4.85, 0.72, 19.23], [-4.78, 4.16, 19.41], [-2.15, 6.82, 19.56], [-3.54, 2.38, 19.67], [-0.89, 2.45, 19.71], [-0.77, 4.66, 21.03], [-3.4, 4.66, 21.11], [-4.89, 0.33, 21.24], [-2.13, 2.92, 21.42], [-2.08, 6.35, 21.58], [-2.08, 0.92, 21.97], [-3.84, 2.62, 22.73], [-4.81, 4.43, 22.74], [-3.87, 0.46, 22.99], [-1.31, 3.45, 23.27], [-3.49, 6.01, 23.36], [-0.78, 6.26, 23.39], [-13.17, 4.17, 6.62], [-15.69, 4.27, 6.67], [-12.87, 7.17, 6.75], [-14.52, 2.59, 6.99], [-14.42, 5.93, 7.12], [-14.65, 0.49, 6.96], [-10.88, 2.27, 8.11], [-11.85, 4.09, 8.25], [-11.02, 0.22, 8.4], [-13.52, 2.71, 8.64], [-15.9, 5.82, 8.71], [-13.26, 5.72, 8.83], [-12.22, 0.65, 10.17], [-14.87, 0.74, 10.26], [-11.86, 3.64, 10.34], [-14.51, 6.25, 10.49], [-13.58, 2.4, 10.69], [-14.52, 4.22, 10.93], [-16.26, 5.97, 11.66], [-11.0, 0.51, 11.97], [-16.26, 3.96, 12.16], [-13.6, 6.59, 12.27], [-15.03, 2.19, 12.37], [-12.37, 2.24, 12.43], [-12.23, 4.42, 13.82], [-14.89, 4.47, 13.87], [-10.99, 0.07, 13.98], [-13.65, 2.69, 14.09], [-13.6, 6.15, 14.28], [-13.65, 0.69, 14.59], [-15.43, 2.43, 15.3], [-16.31, 4.26, 15.6], [-15.43, 0.43, 15.8], [-12.77, 3.06, 15.9], [-15.03, 5.93, 16.01], [-12.37, 5.98, 16.07], [-11.4, 0.88, 17.46], [-14.06, 0.94, 17.51], [-16.31, 3.81, 17.62], [-13.65, 6.44, 17.73], [-12.77, 2.61, 17.92], [-13.65, 4.44, 18.23], [-15.44, 6.17, 18.91], [-15.49, 0.72, 19.23], [-15.41, 4.16, 19.4], [-12.78, 6.81, 19.56], [-14.19, 2.38, 19.66], [-11.54, 2.46, 19.71], [-11.39, 4.65, 21.06], [-14.03, 4.7, 21.1], [-15.46, 0.27, 21.24], [-12.8, 2.95, 21.39], [-12.71, 6.37, 21.58], [-12.75, 0.95, 21.95], [-14.63, 2.67, 22.69], [-15.47, 4.55, 22.73], [-14.5, 0.6, 22.99], [-11.98, 3.42, 23.2], [-14.12, 6.07, 23.37], [-11.44, 6.19, 23.3], [-4.31, 5.03, 34.47], [-6.05, 5.28, 32.11], [-4.31, 5.03, 29.7], [-6.48, 6.03, 27.3], [-4.38, 5.8, 25.19], [-4.92, 0.35, 34.47], [-6.65, 0.6, 32.11], [-4.91, 0.35, 29.7], [-7.16, 1.12, 27.07], [-4.12, 1.23, 26.31], [-6.35, 2.95, 34.47], [-8.09, 3.2, 32.11], [-6.35, 2.95, 29.7], [-8.24, 3.8, 27.27], [-6.0, 2.53, 24.71], [-7.79, 5.55, 34.47], [-9.53, 5.8, 32.11], [-7.78, 5.55, 29.7], [-9.75, 5.9, 26.04], [-7.27, 4.76, 24.3], [-8.4, 0.87, 34.47], [-10.13, 1.12, 32.11], [-8.39, 0.87, 29.7], [-10.22, 1.11, 26.94], [-7.29, 7.06, 24.6], [-9.83, 3.47, 34.47], [-11.57, 3.72, 32.11], [-9.83, 3.47, 29.7], [-11.52, 3.82, 27.2], [-8.95, 2.6, 24.87], [-11.27, 6.07, 34.47], [-13.0, 6.32, 32.11], [-11.26, 6.07, 29.7], [-13.1, 6.31, 27.42], [-12.55, 6.9, 24.66], [-11.87, 1.39, 34.47], [-13.61, 1.64, 32.11], [-11.87, 1.39, 29.7], [-13.81, 1.41, 26.55], [-11.68, 2.38, 24.67], [-13.31, 3.99, 34.47], [-15.05, 4.24, 32.11], [-13.3, 3.99, 29.7], [-14.93, 4.05, 27.1], [-12.91, 4.53, 24.41], [-14.75, 6.59, 34.47], [-16.48, 6.84, 32.11], [-14.74, 6.59, 29.7], [-16.48, 6.63, 27.48], [-15.22, 6.01, 25.14], [-15.35, 1.91, 34.47], [-1.13, 2.16, 32.11], [-15.35, 1.91, 29.7], [-1.17, 1.75, 27.19], [-16.06, 2.73, 24.7], [-0.83, 4.51, 34.47], [-2.57, 4.76, 32.11], [-0.83, 4.51, 29.7], [-2.2, 4.32, 27.12], [-1.88, 4.97, 24.31], [-2.27, 7.11, 34.47], [-3.18, 0.08, 32.11], [-2.26, 7.11, 29.7], [-3.57, 6.67, 27.55], [-1.87, 7.31, 24.84], [-2.88, 2.43, 34.47], [-4.61, 2.68, 32.11], [-2.87, 2.43, 29.7], [-5.01, 3.72, 27.07], [-2.81, 2.74, 24.44]], "largest_force_eV_per_A": 0.047}, "notes_on_the_results": {"warnings": ["The Fermi level has reached r²SCAN's own conduction band, whose carriers hold it back, so the barriers are less sure. The edges are read just behind the relaxed atoms.", "The joined cell has rearranged, moving an atom of Li in Li by 2.2 Å, and another search could end elsewhere."]}, "run_times": ["structure search with the learned potential PET-MAD and D3 (250 atoms): 618 s on 16 vCPUs (AMD EPYC).", "r²SCAN+rVV10 potentials and edges of a bulk crystal in our DFT code (12 atoms): 6 s on 16 vCPUs (AMD EPYC).", "HSE06 band edges of a bulk crystal in our DFT code (12 atoms): 7 s on 16 vCPUs (AMD EPYC).", "r²SCAN+rVV10 relaxation of a slab in our DFT code, 2 runs (180 to 250 atoms): 118 to 772 s each on 16 vCPUs (AMD EPYC, Intel Xeon).", "r²SCAN+rVV10 single point of a slab in our DFT code (250 atoms): 313 s on 60 vCPUs (Intel Xeon).", "r²SCAN+rVV10 single point of a slab in our DFT code (180 atoms): 151 s on 16 vCPUs (AMD EPYC).", "r²SCAN+rVV10 relaxation of a slab in our DFT code (70 atoms): 33 s on 16 vCPUs (AMD EPYC).", "r²SCAN+rVV10 single point of a slab in our DFT code (70 atoms): 66 s on 16 vCPUs (AMD EPYC)."]}